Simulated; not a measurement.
{"film": "amorphous InGaZnO₄ of low density (5.53 g/cm³)", "defect": "a doubly ionised oxygen vacancy", "series": "Oxygen vacancies in whole cells of amorphous In–Ga–Zn oxides, from film to film", "method": "Plane-wave PAW DFT in our DFT code, at the one k-point (¼, ¼, ¼) and at the film's own fixed lattice. r²SCAN found the structures, with the middle of a smooth cutoff at 330 eV in the searches and then at 540 eV. HSE06, DD-PBE0 and HISS are single points at those structures, at 510 eV. DD-PBE0 has 1/ε∞ = 0.292 of exact exchange, by the film's calculated ε∞, and HISS is a double range-separated hybrid. An even number of electrons was relaxed without spin, and then tested for a lower magnetic state in r²SCAN, but not in the hybrids. \"HSE06, relaxed\" has each structure converged again in HSE06. The search alone was at the k-point (½, ½, ½). A site is named by the metals about its O in the perfect film. A vacancy's site is the O's place that is left over when all O are matched to those by the least movement. The vacancy was relaxed at every O, and again with each near O halfway into it. Further starts came from a learned potential, which relaxed nine hard shakes at every O, and annealed the 16 lowest sites for 16 ps at up to 900 K. The neutral vacancy was relaxed at every O and about the lowest ionised forms, with metals drawn together, but had no anneal of its own, which may raise the level. A neutral form counts only if it keeps its electrons, though one that gives them to the conduction band may lie lower. A minimum or a hop wasn't kept if its atoms that move over 0.5 Å (16 or more, for a neutral form) form a chain across the cell, and so join their own images. A glass can relax for good when it's disturbed. So at low or limiting minima the defect was undone and the film relaxed, and any gain of over 0.05 eV was added back there, and at each minimum that is nearer to that film than to the first. That test can miss a gain, so a low site may still owe some of its depth to one. It can also find a gain that a form hadn't taken, which puts that form too high. A vacancy's O was put back in its own place and in other holes, 24 of them for the lowest sites. Hops between those minima were then tried in rounds, the likeliest to carry the flow first, by nudged elastic bands, and each saddle was converged and relaxed down both sides. It gets the lesser of their gains, and lies no lower than either. A converged elastic band also joins its own ends, at its top, and a low one that failed to was run longer, with twice the images. A band can step over a narrow saddle or a gain, or pass through a minimum or a hop that spans the cell, and so may join its ends too low. A minimum's chain across the cell was counted from the first film. But once the search had ended, up to two refused minima of charge +2 were tested further, if they lay over 0.05 eV under the lowest and had no chain as counted from a film that had relaxed for good. Each was kept if it stayed that low after more tests for a gain, and also after allowing for its change against plain vacancies in a cell four times as large. A gain that those tests found was also added back at any kept minimum that is nearer to its film than to every earlier one. The long-range barrier is the top of the lowest way that was found from a site to its own periodic image, over the cell's lowest site, without the zero-point energy. The diffusivity D is that of one defect in equilibrium on the whole periodic network, as the mean of three axes. The search aims at the lowest way in any direction, so D is often that of one channel, which repeats from cell to cell. Rates are from harmonic transition-state theory with quantum modes and no thermal expansion, times Skodje and Truhlar's tunnelling factor for a parabolic barrier. A prefactor is one saddle's rate divided by exp(−barrier/kT), so it includes the zero-point energy, which the barrier leaves out. Every method's rate has r²SCAN's prefactor, in which any other mode within 15 cm⁻¹ of zero counts as 15. The modes are the whole cell's, at the search's settings. A site's share of the time includes its vibrations' free energy, and a rate from the lowest site counts only for that site's share. Only the sites and saddles that matter most were converged at 540 eV, and have their own hybrids and modes. The rest keep the search's energies, moved as those moved on average, though a hybrid can reorder them by a few tenths of an eV. A linear fit of ours, of the hybrids' energies to interatomic distances, then picked any further minima of charge +2 that a hybrid might put under the lowest, and up to three of those were converged too. One was passed over if it lay in another relaxed film, or if its own or a neighbour's undoing showed a gain in r²SCAN, or by that fit one of over half its depth in a hybrid. No value is the fit's. It also picked saddles to converge, where their assumed heights made a hybrid's way across seem too low or too high. A step's free energy is never taken as lower than that of either end. Where unconverged minima more than halved D in that way, the weightiest were converged too. A missed hop would make D too low, and a missed deeper site too high. A real film also has rarer and deeper sites than one cell, and other defects that trap, so fewer defects should move more slowly there. A formation energy has the Fermi level at the same method's conduction edge, with the atoms at rest, counts O from ½O₂ and H from ½H₂, and has Kumagai and Oba's correction for a charge's images, as the mean over the cell's converged structures at that charge. The level is the Fermi level at which the lowest forms that were found at the two charges tie, wherever they lie in the cell. It's counted from that edge, so one in the gap is negative. D is the vacancy's, as the net flow of O that it carries, and not a tracer's. D at the edge is for the Fermi level at the conduction edge, if the ionised vacancy freely becomes the cell's lowest neutral one, which is assumed not to move. That one's hops would raise it, and a lower neutral form would lower it. It leaves out the charge +1, and the change in vibrations between those two. In, Ga and Zn count as bonded to O within 2.65, 2.35 and 2.5 Å, and to H within 2.45, 2.2 and 2.25. A bond to O is broken or made if it passes that by 0.15 Å on both sides.", "film's_making": "The film is modelled by 8 cubic, periodic and stoichiometric cells of 168 atoms, with no surface and no hydrogen of their own. A learned potential cooled each from a melt, at 10 K/ps from 1,900 to 700 K, in a swollen box that it then released, which left it less dense, with wider voids. r²SCAN relaxed the cells to zero pressure, though a cube keeps a shear stress of about 1 GPa, and aged them: it put a vacancy (neutral, and +2) or a proton at each O, or a hydride beside each metal atom, relaxed, undid that and relaxed again, and kept any form that was over 0.04 eV lower with no O–O or metal–metal bond. A wider search can still find lower ones. A sputtered or ALD film isn't made so, and its structure may differ.", "known_errors": "An ionised vacancy's change fills much of so small a cell, so one cell's figures are rough. In six cells of different compositions, r²SCAN's search went on with more starts at every O, about 65% more hops and a longer anneal at 1,000 K. That found a lower way across in three, by 0.10 to 0.32 eV, and moved the barrier by 0.13 eV (root mean square; 9%) and D at 300 °C by 0.9 of a decade. In 12 cells the lowest site and the two weightiest saddles were converged again in a cell eight times as large, in r²SCAN at the lower cutoff and with no new search. The heights of 19 saddles moved by 0.27 eV (root mean square; 19% of the mean barrier), and by up to 0.8, while 5 didn't converge. None of those cells was of lowered density. A minimum that is nearer to several relaxed films than to the first takes the greatest of their gains, which may be too much. At the search's own sites every method takes r²SCAN's gain, which the lowest has in about a third of the cells. Some of a site's depth in a hybrid may be a gain of the film's that r²SCAN lacks. The remaining tests were of single hops in such films. At the full cutoff and with opposite finite differences, 12 hops' r²SCAN prefactors moved by 0.08 of a decade (root mean square; 20%), but the harmonic approximation itself wasn't tested. At the same structures, 31 r²SCAN barriers differed in VASP by 0.05 eV (root mean square; 6%). Against the RPA at the same structures, 36 barriers of defects with H were on average 12% lower in r²SCAN, and 7 to 8% in HSE06 and DD-PBE0, while HISS's scattered by 12%. For 24 of bare vacancies, the root mean square difference was 5% in HSE06 and DD-PBE0, 10% in r²SCAN and 14% in HISS.", "lab_check": "We found no measured barrier or rate that is known to be this defect's, so these values are unchecked. Models of films' anneals and transistors' drift that were built on like calculations have missed their tests against measurements.", "cell": {"name": "cell 8", "atoms": "In24 Ga24 Zn24 O96", "side_Å": 13.19, "film's_density_g/cm³": 5.53, "defects_per_cm³": "4e+20"}, "search": "702 relaxations and 630 tried hops gave 452 minima and 279 saddles that were kept. Of those, 7 sites and 10 tops were converged at 540 eV and kept, which in r²SCAN at 300 °C have 81% of the defect's time and 86% of the resistance. The main ones are given.", "lowest_sites": [{"site": "O 162 (GaZn2)", "film's_change": {"furthest_move": "Zn by 1.69 Å", "move_over_0.5_Å": "1 Zn, 2 O, 1 Ga and 1 In", "bonds_broken": "1 Zn–O", "bonds_made": "1 In–O, 1 Ga–O and 1 Zn–O"}, "over_the_lowest_eV": {"r²SCAN": 0.0, "HSE06": 0.02, "DD-PBE0": 0.03, "HISS": 0.15, "HSE06, relaxed": 0.04}, "share_of_the_defect's_time_in_r²SCAN": {"100 °C": "51%", "400 °C": "17%"}}, {"site": "O 119 (InGa2Zn)", "film's_change": {"furthest_move": "O by 1.37 Å", "move_over_0.5_Å": "4 O, 2 Ga and 2 Zn", "bonds_broken": "1 In–O and 1 Zn–O", "bonds_made": "2 Ga–O and 1 Zn–O"}, "over_the_lowest_eV": {"r²SCAN": 0.08, "HSE06": 0.04, "DD-PBE0": 0.06, "HISS": 0.13, "HSE06, relaxed": 0.05}, "share_of_the_defect's_time_in_r²SCAN": {"100 °C": "11%", "400 °C": "11%"}}, {"site": "O 119 (InGa2Zn)", "film's_change": {"furthest_move": "O by 1.43 Å", "move_over_0.5_Å": "8 O, 2 Ga, 1 Zn and 1 In", "bonds_broken": "2 In–O, 2 Ga–O and 1 Zn–O", "bonds_made": "1 In–O and 3 Ga–O"}, "over_the_lowest_eV": {"r²SCAN": 0.09, "HSE06": 0.0, "DD-PBE0": 0.0, "HISS": 0.0, "HSE06, relaxed": 0.0}, "share_of_the_defect's_time_in_r²SCAN": {"100 °C": "10%", "400 °C": "13%"}}], "lowest_way_across_in_r²SCAN": {"steps": 12, "sites": "O 100 (InGaZn), O 114 (InZn2), O 122 (In2Zn), O 123 (In2GaZn), O 87 (InGa2Zn), O 100 (InGaZn)"}, "limiting_steps": [{"step": "O moves into the vacancy", "top": "a saddle", "sites": ["InGa2Zn", "InGaZn"], "O_moves_Å": 1.93, "film's_change": {"furthest_move": "O by 1.93 Å", "move_over_0.5_Å": "5 O, 2 Ga and 2 Zn", "bonds_broken": "1 Ga–O and 1 Zn–O", "bonds_made": "2 Ga–O and 3 Zn–O"}, "moving_O's_metals": "Ga at 1.84 Å (4 O), In at 2.09 Å (5 O), Zn at 2.15 Å (5 O)", "atoms_within_3.5_Å_of_the_moving_O_xyz": "O 0.00 0.00 0.00; Ga 0.57 0.11 -1.74; In -0.76 1.44 1.31; Zn 1.22 -1.15 1.35; O 0.09 -0.12 2.64; O 0.34 -2.67 0.29; Ga -1.29 -2.31 0.89; O -0.03 -1.43 -2.52; O 2.40 0.05 -1.90; O 1.07 2.48 1.50; O -0.19 1.59 -2.66; O -2.30 2.21 0.18; Zn -1.88 -1.72 -2.05; O 3.07 -1.26 0.70; Ga 2.23 2.65 0.17", "imaginary_wavenumber_cm⁻¹": 82, "over_the_lowest_site_eV": {"r²SCAN": 1.28, "HSE06": 1.23, "DD-PBE0": 1.25, "HISS": 1.35, "HSE06, relaxed": 1.25}, "prefactor_from_r²SCAN's_lowest_site_THz": {"100 °C": 7.4, "200 °C": 8.1, "300 °C": 8.6, "400 °C": 8.9}, "share_of_the_network's_resistance_in_r²SCAN": {"100 °C": "42%", "400 °C": "20%"}, "sets_the_barrier_in": ["r²SCAN", "HSE06", "DD-PBE0", "HSE06, relaxed"]}, {"step": "O moves into the vacancy", "top": "a saddle", "sites": ["InGa2Zn", "InGaZn"], "O_moves_Å": 1.89, "film's_change": {"furthest_move": "O by 1.89 Å", "move_over_0.5_Å": "4 O, 2 Ga and 1 Zn", "bonds_broken": "1 Ga–O and 1 Zn–O", "bonds_made": "2 Ga–O and 2 Zn–O"}, "moving_O's_metals": "Ga at 1.84 Å (4 O), In at 2.09 Å (5 O), Zn at 2.16 Å (5 O)", "atoms_within_3.5_Å_of_the_moving_O_xyz": "O 0.00 0.00 0.00; Ga 0.55 0.09 -1.75; In -0.75 1.43 1.33; Zn 1.23 -1.17 1.34; O 0.11 -0.15 2.64; O 0.33 -2.67 0.28; Ga -1.30 -2.32 0.89; O -0.04 -1.46 -2.53; O 2.38 0.02 -1.91; O 1.10 2.44 1.51; O -0.21 1.56 -2.68; O -2.30 2.19 0.19; Zn -1.89 -1.75 -2.07; O 3.09 -1.28 0.71; Ga 2.23 2.62 0.15", "imaginary_wavenumber_cm⁻¹": 84, "over_the_lowest_site_eV": {"r²SCAN": 1.32, "HSE06": 1.3, "DD-PBE0": 1.32, "HISS": 1.43}, "prefactor_from_r²SCAN's_lowest_site_THz": {"100 °C": 23.0, "200 °C": 24.0, "300 °C": 25.0, "400 °C": 26.0}, "share_of_the_network's_resistance_in_r²SCAN": {"100 °C": "37%", "400 °C": "28%"}, "notes": ["Converging it again in HSE06 moved an atom by 0.7 Å, to another structure, so that has no value."]}, {"step": "the film rearranges about the defect", "top": "a saddle", "sites": ["In2GaZn"], "O_moves_Å": 0.9, "film's_change": {"furthest_move": "O by 1.07 Å", "move_over_0.5_Å": "3 O, 1 Ga, 2 Zn and 1 In", "bonds_broken": "1 Ga–O and 2 Zn–O", "bonds_made": "2 In–O, 2 Ga–O and 2 Zn–O"}, "moving_O's_metals": "In at 2.15 Å (6 O), Ga at 2.26 Å (5 O), In at 2.29 Å (6 O), In at 2.35 Å (5 O)", "atoms_within_3.5_Å_of_the_moving_O_xyz": "O 0.00 0.00 0.00; In 0.73 1.04 1.73; Ga 0.83 -1.99 0.68; In -0.93 -1.03 -1.82; In 0.86 1.68 -1.40; O 0.91 -2.19 -1.18; O 1.68 -0.89 1.96; O 2.40 1.53 0.04; O 0.15 0.52 -3.01; O -2.74 -0.10 -1.39; Zn -2.53 1.67 -0.74; O -0.85 2.78 -1.21; O -0.45 -3.35 0.77", "imaginary_wavenumber_cm⁻¹": 96, "over_the_lowest_site_eV": {"r²SCAN": 1.17, "HSE06": 1.21, "DD-PBE0": 1.26, "HISS": 1.55, "HSE06, relaxed": 1.22}, "prefactor_from_r²SCAN's_lowest_site_THz": {"100 °C": 19.0, "200 °C": 16.0, "300 °C": 15.0, "400 °C": 14.0}, "share_of_the_network's_resistance_in_r²SCAN": {"100 °C": "2%", "400 °C": "12%"}}, {"step": "the film rearranges about the defect", "top": "a saddle", "sites": ["InZn2"], "O_moves_Å": 1.03, "film's_change": {"furthest_move": "O by 1.03 Å", "move_over_0.5_Å": "1 O, 1 Zn and 1 In", "bonds_broken": "1 In–O and 1 Zn–O", "bonds_made": "2 In–O and 2 Zn–O"}, "moving_O's_metals": "Zn at 1.88 Å (4 O), In at 2.00 Å (4 O)", "atoms_within_3.5_Å_of_the_moving_O_xyz": "O 0.00 0.00 0.00; Zn -0.73 -1.72 0.26; In 1.03 1.13 1.30; Zn -2.65 0.70 0.95; O 1.04 -2.51 1.04; O -2.83 -0.72 -0.21; In 2.40 -1.72 -0.31; O 1.52 -0.09 2.88; O -2.11 2.21 -1.48; O 2.70 2.06 0.08", "imaginary_wavenumber_cm⁻¹": 146, "over_the_lowest_site_eV": {"r²SCAN": 1.05, "HSE06": 1.2, "DD-PBE0": 1.25, "HISS": 1.5, "HSE06, relaxed": 1.22}, "prefactor_from_r²SCAN's_lowest_site_THz": {"100 °C": 35.0, "200 °C": 30.0, "300 °C": 27.0, "400 °C": 26.0}, "share_of_the_network's_resistance_in_r²SCAN": {"100 °C": "0%", "400 °C": "1%"}, "sets_the_barrier_in": ["HISS"]}], "long-range_barrier_eV": {"r²SCAN": 1.28, "HSE06": 1.23, "DD-PBE0": 1.25, "HISS": 1.5, "HSE06, relaxed": 1.25}, "its_range_across_methods": {"eV": 0.27, "percent_of_their_mean": 20}, "that_barrier_plus_the_lowest_site's_formation_energy_eV": {"r²SCAN": 3.92, "HSE06": 4.08, "DD-PBE0": 5.03, "HISS": 5.11, "HSE06, relaxed": 4.13}, "plainly_relaxed_vacancies_over_the_lowest_site_in_r²SCAN_eV": {"least": 0.08, "median": 1.4}, "level_(+2/0)_between_the_lowest_forms,_from_the_conduction_edge_eV": {"r²SCAN": 0.08, "HSE06": -0.15, "DD-PBE0": -0.6, "HISS": -0.4, "HSE06, relaxed": -0.17}, "diffusivity": {"100 °C": {"log10_of_D_in_cm²/s": {"r²SCAN": -18.6, "HSE06": -18.9, "DD-PBE0": -19.2, "HSE06, relaxed": -19.0}, "range_in_decades": 3.0, "log10_of_D_at_the_edge": {"r²SCAN": -18.7, "HSE06": -22.5, "DD-PBE0": -35.0, "HISS": -32.2, "HSE06, relaxed": -23.3}}, "200 °C": {"log10_of_D_in_cm²/s": {"r²SCAN": -15.1, "HSE06": -15.4, "DD-PBE0": -15.7, "HISS": -17.5, "HSE06, relaxed": -15.5}, "range_in_decades": 2.4, "log10_of_D_at_the_edge": {"r²SCAN": -15.1, "HSE06": -18.2, "DD-PBE0": -28.0, "HISS": -25.8, "HSE06, relaxed": -18.8}}, "300 °C": {"log10_of_D_in_cm²/s": {"HSE06": -13.2, "DD-PBE0": -13.4, "HISS": -14.8, "HSE06, relaxed": -13.3}, "range_in_decades": 2.0}, "400 °C": {"log10_of_D_in_cm²/s": {"r²SCAN": -11.2, "HSE06": -11.7, "DD-PBE0": -11.8, "HISS": -13.0, "HSE06, relaxed": -11.7}, "range_in_decades": 1.7, "log10_of_D_at_the_edge": {"r²SCAN": -11.2, "HSE06": -13.3, "DD-PBE0": -20.3, "HISS": -18.6, "HSE06, relaxed": -13.7}}}, "Arrhenius_fit_of_D": {"activation_energy_eV": {"r²SCAN": 1.23, "HSE06": 1.2, "DD-PBE0": 1.22, "HISS": 1.44, "HSE06, relaxed": 1.21}, "log10_of_D0_in_cm²/s": {"r²SCAN": -2.0, "HSE06": -2.6, "DD-PBE0": -2.7, "HISS": -2.2, "HSE06, relaxed": -2.6}}, "notes": ["The defect was undone at 40 minima of charge +2, and gains of up to 0.53 eV were added back at 5 of all 452.", "In the search's r²SCAN a refused minimum lay 0.29 eV (23% of the long-range barrier) under the lowest site, in a film that had relaxed for good, with the gain that was then known added back. It wasn't kept, as its own or a neighbouring minimum's test found a still lower film, though it may not have taken all that gain.", "At 1 of the converged sites and tops the run in relaxed HSE06 failed or moved away, so the HSE06 single point stands in, plus the others' mean change on relaxing."], "run_times": ["rough r²SCAN relaxations of a search, in our DFT code, 160 runs (168 atoms): 37 to 921 s each on 4 vCPUs (AMD EPYC, Intel Xeon).", "rough r²SCAN searches for saddles, from guesses or nudged elastic bands, with their descents, in our DFT code, 210 runs (167 atoms): 966 to 6,375 s each on 4 vCPUs (AMD EPYC, Intel Xeon).", "r²SCAN relaxation and single point, in our DFT code, 8 runs (167 atoms): 187 to 470 s each on 8 vCPUs (AMD EPYC, Intel Xeon).", "single points in HSE06, DD-PBE0, HISS, with the search for lower states, in our DFT code, 5 runs (167 atoms): 41 to 52 s each on one H100.", "HSE06 relaxation and single point, in our DFT code, 3 runs (167 atoms): 22 to 23 s each on one H100.", "the whole cell's rough r²SCAN force constants, by finite differences, in our DFT code, 15 runs (167 atoms): 6,217 to 15,205 s each on 4 vCPUs (AMD EPYC, Intel Xeon).", "single points in HSE06, DD-PBE0, HISS, with the search for lower states, in our DFT code, 12 runs (167 atoms): 615 to 4,343 s each on 16 vCPUs (AMD EPYC, Intel Xeon).", "HSE06 relaxation and single point, in our DFT code, 5 runs (167 atoms): 364 to 803 s each on 16 vCPUs (AMD EPYC, Intel Xeon).", "r²SCAN saddle search and single point, in our DFT code, 9 runs (167 atoms): 233 to 537 s each on 8 vCPUs (AMD EPYC, Intel Xeon).", "HSE06 saddle search and single point, in our DFT code, 7 runs (167 atoms): 793 to 4,394 s each on 16 vCPUs (AMD EPYC, Intel Xeon).", "HSE06 saddle search and single point, in our DFT code, 2 runs (167 atoms): 30 s each on one H100.", "the whole cell's rough r²SCAN force constants, by finite differences, in our DFT code (167 atoms): 142 s on one H100.", "the molecule O₂ in each method, in our DFT code (2 atoms): 229 s on 8 vCPUs (AMD EPYC)."]}